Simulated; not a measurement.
{"formula": "Sr2GeSe2S2", "space_group": "P2_1/m", "property": "phonon spectrum", "method": {"name": "harmonic phonons by finite displacements in r²SCAN+rVV10", "program": "The DFT code for the forces and phonopy 4.13 for the interpolation, with our own scripts for the force constants and sums", "known_error": "In our tests of r²SCAN on insulators without moments, the highest optical frequency at Γ, without any longitudinal shift, was typically 1.3% from the measured one (91 crystals) and the entropy at 298 K 1.2% (62), with nine in ten within about 6 and 4%, but one soft polar mode was 30% too low."}, "notes": ["The force constants are from frozen waves at 8 distinct wavevectors, on a superlattice that is at least 13 Å across.", "The LO–TO splitting is from Born charges and ε∞ found by perturbation theory with r²SCAN.", "The optical frequencies at Γ are without the shift of the longitudinal modes.", "The sums over the modes are given whether or not the crystal survives to each temperature, and leave out anharmonicity and thermal expansion.", "An instability between the calculated wavevectors could be missed, as could a weak one to a uniform strain.", "The Debye temperature is that of a Debye spectrum with the same mean frequency, and can lie far from the usual one, which rests on the sound waves.", "The dispersion's lines are in the reciprocal axes of the conventional cell, and run from Γ up to the wave that doubles the primitive cell. A point with * is interpolated, which is least sure for the lowest branches, and can make a real mode imaginary. At ζ = 0 the longitudinal modes have their shift for that direction.", "Wavevectors q are in the reciprocal axes of the conventional cell.", "The remaining notes are on the crystal's structure and ground state.", "The gap in r²SCAN+rVV10 is typically 20 to 30% too narrow, by our tests."], "values": {"has_imaginary_modes": false, "highest_frequency_cm-1": 416, "optical_frequencies_at_gamma_cm-1": [15, 47, 53, 64, 65, 72, 78, 80, 84, 85, 85, 92, 102, 107, 116, 118, 119, 122, 124, 130, 132, 139, 149, 170, 175, 181, 197, 211, 232, 234, 242, 267, 269, 294, 296, 386, 388, 405, 408], "highest_longitudinal_frequency_at_gamma_cm-1": 416, "frequencies_at_zone_boundary_cm-1": {"q = (1/2, 0, 0)": [18, 34, 41, 52, 61, 62, 66, 67, 71, 76, 76, 78, 83, 86, 91, 100, 108, 109, 113, 116, 120, 124, 134, 135, 153, 155, 171, 176, 181, 197, 213, 232, 234, 236, 272, 289, 293, 297, 386, 388, 407, 414], "q = (1/2, 0, 1/2)": [29, 33, 43, 44, 48, 49, 50, 65, 70, 78, 82, 83, 85, 86, 95, 99, 112, 119, 121, 121, 125, 128, 128, 135, 141, 145, 176, 178, 184, 187, 223, 224, 233, 237, 269, 274, 295, 311, 386, 387, 408, 408], "q = (0, 0, 1/2)": [29, 40, 46, 48, 51, 51, 60, 67, 71, 74, 79, 83, 87, 90, 90, 100, 109, 118, 120, 120, 122, 124, 126, 135, 138, 140, 177, 179, 184, 188, 227, 229, 238, 239, 267, 270, 299, 321, 386, 386, 406, 407], "q = (1/2, 1/2, 0)": [41, 41, 52, 52, 60, 60, 66, 66, 76, 76, 80, 80, 92, 92, 94, 94, 107, 107, 120, 120, 127, 127, 145, 145, 151, 151, 192, 192, 201, 201, 219, 219, 228, 228, 262, 262, 295, 295, 395, 395, 408, 408], "q = (0, 1/2, 1/2)": [43, 43, 51, 51, 56, 56, 65, 65, 77, 77, 82, 82, 89, 89, 104, 104, 115, 115, 120, 120, 126, 126, 132, 132, 144, 144, 197, 197, 203, 203, 217, 217, 229, 229, 255, 255, 300, 300, 392, 392, 409, 409], "q = (0, 1/2, 0)": [45, 45, 47, 47, 55, 55, 60, 60, 76, 76, 82, 82, 93, 93, 100, 100, 114, 114, 122, 122, 123, 123, 131, 131, 150, 150, 190, 190, 204, 204, 219, 219, 232, 232, 255, 255, 295, 295, 393, 393, 412, 412], "q = (1/2, 1/2, 1/2)": [47, 47, 54, 54, 57, 57, 66, 66, 74, 74, 80, 80, 84, 84, 104, 104, 114, 114, 123, 123, 126, 126, 139, 139, 145, 145, 197, 197, 201, 201, 215, 215, 227, 227, 259, 259, 299, 299, 394, 394, 408, 408]}, "dispersion_cm-1": {"(ζ, 0, 0)": {"ζ = 0": [0, 0, 0, 15, 47, 53, 64, 65, 72, 78, 80, 84, 85, 87, 92, 102, 107, 116, 119, 120, 124, 130, 131, 139, 145, 159, 170, 175, 181, 197, 211, 231, 234, 242, 269, 290, 294, 297, 386, 388, 405, 416], "ζ = 1/4*": [15, 23, 37, 44, 46, 53, 65, 66, 70, 78, 78, 82, 84, 87, 91, 100, 107, 114, 119, 120, 121, 124, 134, 138, 148, 158, 170, 176, 181, 197, 212, 231, 234, 240, 271, 289, 295, 296, 386, 388, 406, 415], "ζ = 1/2": [18, 34, 41, 52, 61, 62, 66, 67, 71, 76, 76, 78, 83, 86, 91, 100, 108, 109, 113, 116, 120, 124, 134, 135, 153, 155, 171, 176, 181, 197, 213, 232, 234, 236, 272, 289, 293, 297, 386, 388, 407, 414]}, "(0, ζ, 0)": {"ζ = 0": [0, 0, 0, 47, 52, 62, 64, 65, 74, 78, 80, 84, 85, 85, 92, 102, 107, 116, 118, 119, 122, 127, 130, 132, 139, 149, 170, 175, 197, 203, 211, 231, 234, 242, 267, 269, 294, 296, 388, 405, 405, 408], "ζ = 1/4*": [22, 27, 40, 51, 53, 61, 63, 65, 76, 79, 81, 85, 87, 88, 94, 99, 109, 117, 117, 122, 125, 127, 130, 133, 142, 149, 177, 185, 199, 206, 211, 228, 232, 240, 261, 263, 294, 296, 389, 399, 410, 410], "ζ = 1/2": [45, 45, 47, 47, 55, 55, 60, 60, 76, 76, 82, 82, 93, 93, 100, 100, 114, 114, 122, 122, 123, 123, 131, 131, 150, 150, 190, 190, 204, 204, 219, 219, 232, 232, 255, 255, 295, 295, 393, 393, 412, 412]}, "(0, 0, ζ)": {"ζ = 0": [0, 0, 0, 15, 47, 53, 64, 65, 72, 78, 80, 84, 85, 85, 93, 102, 107, 116, 119, 122, 124, 130, 130, 134, 139, 158, 170, 175, 181, 197, 224, 231, 234, 243, 267, 269, 294, 324, 386, 388, 405, 409], "ζ = 1/4*": [21, 25, 27, 42, 48, 53, 65, 66, 67, 77, 80, 81, 82, 89, 94, 102, 107, 116, 119, 123, 123, 127, 129, 134, 139, 149, 174, 176, 181, 194, 225, 231, 235, 242, 267, 270, 296, 323, 386, 387, 405, 408], "ζ = 1/2": [29, 40, 46, 48, 51, 51, 60, 67, 71, 74, 79, 83, 87, 90, 90, 100, 109, 118, 120, 120, 122, 124, 126, 135, 138, 140, 177, 179, 184, 188, 227, 229, 238, 239, 267, 270, 299, 321, 386, 386, 406, 407]}}, "density_of_states": {"bin_width_cm-1": 25, "percent_of_modes": [1, 8, 13, 14, 13, 12, 1, 8, 4, 6, 4, 4, 1, 0, 0, 5, 5]}, "mean_frequency_cm-1": 161, "mean_frequency_by_element_cm-1": {"Sr": 101, "Ge": 213, "Se": 116, "S": 239}, "debye_temperature_of_the_mean_frequency_K": 309, "widest_gap_cm-1": 59, "branch_groups": [{"branches": 26, "range_cm-1": [0, 162], "kinetic_energy_percent": {"Sr": 44, "Se": 37, "Ge": 12}}, {"branches": 8, "range_cm-1": [170, 243], "kinetic_energy_percent": {"S": 78, "Se": 15}}, {"branches": 4, "range_cm-1": [255, 326], "kinetic_energy_percent": {"Ge": 45, "Se": 31, "S": 23}}, {"branches": 4, "range_cm-1": [385, 416], "kinetic_energy_percent": {"S": 73, "Ge": 27}}], "zero_point_energy_meV_per_atom": 29.9, "vibrational_free_energy_meV_per_atom": {"50 K": 29, "100 K": 23, "200 K": 0, "298 K": -33, "600 K": -180, "1000 K": -433}, "vibrational_entropy_J_per_K_mol_atoms": {"50 K": 5.9, "100 K": 15.0, "200 K": 28.5, "298 K": 37.5, "600 K": 54.3, "1000 K": 66.9}, "isochoric_heat_capacity_J_per_K_mol_atoms": {"50 K": 9.6, "100 K": 16.6, "200 K": 21.7, "298 K": 23.3, "600 K": 24.5, "1000 K": 24.8}, "isochoric_specific_heat_at_298_K_J_per_g_K": 0.347, "mean_on_site_force_constant_N_per_m": {"Sr": 62, "Ge": 257, "Se": 91, "S": 129}, "rms_displacement_along_one_axis_at_298_K_Å": {"Sr": 0.124, "Ge": 0.099, "Se": 0.143, "S": 0.111}, "rms_displacement_along_one_axis_at_0_K_Å": {"Sr": 0.048, "Ge": 0.041, "Se": 0.052, "S": 0.054}, "rms_displacement_by_axis_at_298_K_Å": {"Sr": {"a": 0.116, "b": 0.149, "c": 0.099}, "Ge": {"a": 0.095, "b": 0.101, "c": 0.099}, "Se": {"a": 0.117, "b": 0.191, "c": 0.102}, "S": {"a": 0.116, "b": 0.1, "c": 0.117}}}, "structure": {"cell": {"a": 6.89, "b": 6.706, "c": 8.326, "beta": 107.73}, "sites": [["Sr", "2e", 0.2238, 0.25, 0.0563], ["Sr", "2e", 0.238, 0.25, 0.558], ["Ge", "2e", 0.7744, 0.25, 0.196], ["Se", "2e", 0.5908, 0.25, 0.3908], ["Se", "2e", 0.5983, 0.25, 0.9079], ["S", "4f", 0.0096, 0.0029, 0.7471]], "relaxed_in": "r²SCAN+rVV10", "starting_structure": "a guess, made by putting other elements into another crystal's structure, and relaxing or resizing it with learned potentials"}, "ground_state": {"method": "r²SCAN+rVV10", "program": "dft", "energy_above_hull_meV_per_atom": 0, "magnetic_order": "none"}, "notes_on_the_results": {"notes": ["The zone's boundary is listed only where a wave doubles the cell. The softest mode there has 76% of its kinetic energy on Sr and 17% on S, and moves the atoms mostly along b. Sr moves furthest."]}, "run_times": {"this_property": ["r²SCAN+rVV10 single point, 110 runs: from 10 s (14 atoms, 96 k-points) to 51 s (28 atoms, 48 k-points) on 16 vCPUs (AMD EPYC), summing to 54 min.", "r²SCAN DFPT permittivity and Born charges with their ground state (14 atoms, 40 k-points, further k-points of its own for the field's response): 1.8 min on 16 vCPUs (AMD EPYC).", "phonopy, phonon spectrum and thermal properties from given force constants (14 atoms): 4 s on 4 vCPUs (AMD EPYC).", "phonopy, phonon density of states from given force constants (14 atoms): 3 s on 4 vCPUs (AMD EPYC).", "phonopy, phonon dispersion from given force constants (14 atoms): 2 s on 4 vCPUs (AMD EPYC).", "Together these used 15 vCPU-hours."]}}